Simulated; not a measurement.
{"property": "nucleation of a metal on a surface: a small cluster", "metal": "Ta", "atoms": 3, "substrate": "monolayer 1T-PtSe₂", "series": ["Ta clusters on monolayer 1T-PtSe₂, by the number of atoms", "Clusters of 3 atoms on monolayer 1T-PtSe₂, by the metal", "Clusters of 3 Ta atoms, by the substrate"], "slab": "It's one free-standing layer. Its cell has 48 atoms.", "method": "Plane-wave PAW DFT, with a dipole correction, a 2×2 k-mesh and 0.03 eV of Gaussian smearing, from which the energies are extrapolated to none. r²SCAN+rVV10 (cutoff 570 eV) chose the structures. PBEsol (420 eV) and rev-vdW-DF2 (420 eV) relaxed those again wherever they give a value, with no wider search. Each of these has its own lattice constant. In the DFT code each final energy had a search for lower electronic states with collinear spins, which doesn't try every magnetic order. There is no spin–orbit, zero-point or thermal term, and no vibrations were calculated. The free atom is in each method's lowest state, which needn't be the real atom's.", "search": "The learned potentials PET-MAD-S v1.6.0 and PET-OMat-S v1.0.0 (with D3) and a third one relaxed 594 random, grown and altered starts, some of them as deep as the lone adatom, and any that split or came within 4.3 Å of its periodic image was dropped. r²SCAN+rVV10 at 450 eV on a 1×1 k-mesh shifted off Γ began to relax 12 of their low structures, and went on with 2, of which 1 had the full settings. A potential also chose some of the relaxations' steps, but every structure here ends on DFT's own forces (at most 0.06 eV/Å, or 0.08 in the other relaxed methods). HSE06+D3(BJ)'s values for the lone adatom are from another structure, which another search had chosen, and which is 0.12 eV lower in that method. PBEsol's values for the lone adatom are from another structure, which another search had chosen, and which is 0.04 eV lower in that method. The lone adatom was relaxed from a structure that another search had found.", "definitions": "On the learned potentials most of this metal's clusters break bonds of this surface, so flat and heaped ones aren't compared. The energies are of the lowest structure that was met by relaxing clusters onto the surface, and include any reaction, so the binding against free atoms is only a lower bound. A positive binding is a gain.", "known_errors": "This method missed our own marks against measurements. In r²SCAN+rVV10, dimers' binding on metals had a median error of 47% (0.09 eV; always guessing the measured median gives 34%), too strong in 6 of 14, with the right sign in 10 of 11 changes over 0.1 eV. Lone atoms' binding, nearly all on metals, had a median error of 26% (0.53 eV; always guessing the measured median gives 15%), too strong in 21 of 26, with the right sign in 48 of 62 changes over 0.1 eV. Whether the flat cluster of six is the lower gave the observed wetting in 50 of 59 pairs, and wrongly said 'wets' in 9 and 'does not wet' in 0, while guessing that metals alone are wetted gets 50. No nitride, silica or passivated face was among these. A search of twice the effort from another seed, on 5 random pairs of this sort, ended over 0.1 eV lower for 3 of 10 structures and as much higher for 1 (by at most 0.6 eV, or 4% of that one's binding against free atoms).", "doubts": ["Some of these results are doubtful; see the notes after them."], "energies_eV": {"binding per atom, against lone adatoms": {"r²SCAN+rVV10": 1.03, "PBEsol": 1.12, "rev-vdW-DF2": 0.97}, "energy per atom over the bulk metal": {"r²SCAN+rVV10": -0.23, "PBEsol": -0.07, "rev-vdW-DF2": -0.18}, "binding per atom, against free atoms": {"r²SCAN+rVV10": 8.54, "PBEsol": 9.0, "rev-vdW-DF2": 8.44}}, "agreement_on_the_sign": {"binding per atom, against lone adatoms": "all 3 methods agree"}, "structures_in_r²SCAN+rVV10": {"surface_cell_ang": [[14.74, 0.0], [7.37, 12.76]], "lowest": {"shape": "planar", "distances_between_neighbours_ang": [3.2, 3.2, 3.2], "each_atom's_nearest_in_the_slab_ang": ["Se 2.46, Pt 2.55, Se 2.59, Se 2.68, Se 2.68", "Se 2.46, Pt 2.55, Se 2.59, Se 2.68, Se 2.68", "Se 2.46, Pt 2.55, Se 2.59, Se 2.67, Se 2.68"], "heights_over_the_clean_slab's_highest_atom_but_H_ang": [-1.16, -1.16, -1.16], "slab_bonds_parted": {"Pt–Se": 12}, "largest_move_of_a_slab_atom_but_H_ang": 2.49, "bader_charge_e": 5.15, "atoms'_Hirshfeld_moments_muB": [0.0, 0.0, 0.0], "moment_of_the_cell_muB": 0.5, "work_function_eV": 4.69, "binding_within_the_cluster_lifted_off_and_frozen_eV": 4.5, "binding_of_that_frozen_cluster_to_the_slab_eV": 21.11, "distance_to_its_periodic_image_ang": 11.7, "atoms_from_its_middle_ang": ["Ta 0.45 -1.80 0.00", "Ta -1.78 0.51 0.00", "Ta 1.33 1.28 0.00"], "nearest_slab_atoms_ang": ["Se -0.35 2.14 1.58", "Se 2.02 -0.76 1.58", "Se -1.68 -1.38 1.57", "Pt -0.63 1.44 -2.08", "Pt -0.94 -1.27 -2.08", "Pt 1.57 -0.18 -2.08", "Se 1.91 3.37 -1.42", "Se 1.97 -3.34 -1.42", "Se -3.88 -0.04 -1.42", "Se 3.51 2.19 1.27", "Se 0.14 -4.14 1.27", "Se -3.65 1.94 1.27", "Pt 0.06 4.28 0.05", "Pt 3.68 -2.19 0.05", "Pt -3.73 -2.09 0.05"]}}, "lone_adatom": {"binding_against_the_free_atom_eV": {"r²SCAN+rVV10": 7.5, "PBEsol": 7.88, "rev-vdW-DF2": 7.47}, "in_r²SCAN+rVV10": {"each_atom's_nearest_in_the_slab_ang": ["Se 2.29, Pt 2.48, Pt 2.48, Pt 2.48"], "heights_over_the_clean_slab's_highest_atom_but_H_ang": [-0.23], "slab_bonds_parted": {"Pt–Se": 3}, "largest_move_of_a_slab_atom_but_H_ang": 2.06, "bader_charge_e": 1.81, "atoms'_Hirshfeld_moments_muB": [0.1], "moment_of_the_cell_muB": 1.0, "work_function_eV": 5.79}}, "free_atom's_unpaired_electrons": {"r²SCAN+rVV10": 3.0, "PBEsol": 3.0, "rev-vdW-DF2": 3.0, "HSE06+D3(BJ)": 3.0}, "bulk_metal_cohesive_energy_eV": {"r²SCAN+rVV10": 8.3, "PBEsol": 8.93, "rev-vdW-DF2": 8.26}, "clean_slab_in_r²SCAN+rVV10": {"band_edges_from_the_vacuum_on_a_3x3_mesh_through_Gamma_eV": [-5.95, -4.36]}, "other_runs": "Those of the lone adatom, the clean slab and the other references are in this pair's record of two atoms, and each smaller cluster's in its own.", "notes_on_the_results": {"doubts": ["An atom of the lowest cluster of 2 lies 1.1 Å below the slab's highest atom but H, and so in the surface or a hollow of it.", "An atom of the lowest cluster lies 1.2 Å below the slab's highest atom but H, and so in the surface or a hollow of it.", "On the learned potentials, bonds of the slab parted under 51% of the clusters of four that were let down on it. Such structures are many, so a lower one may well have been missed, for the lone adatom too."]}, "run_times": ["relaxations with a learned potential, and not DFT, 2 runs (51 atoms): 21 to 31 s each on one shared H100.", "search for a cluster's structures on the learned potential PET-MAD-S v1.6.0 (51 atoms): 491 s on 8 vCPUs (Intel Xeon).", "search for a cluster's structures on the learned potential PET-OMat-S v1.0.0 (51 atoms): 835 s on 8 vCPUs (AMD EPYC).", "r²SCAN+rVV10 points of a first look at a cluster, in the DFT code, 6 runs (51 atoms): 219 to 309 s each on 8 vCPUs (AMD EPYC, AMD EPYC 9755, Intel Xeon).", "r²SCAN+rVV10 points of a first look at a cluster (first steps chosen on PET-MAD-S v1.6.0, corrected to them), in the DFT code (51 atoms): 346 s on 8 vCPUs (AMD EPYC 9755).", "r²SCAN+rVV10 points of a first look at a cluster (first steps chosen on PET-OMat-S v1.0.0, corrected to them), in the DFT code (51 atoms): 413 s on 8 vCPUs (Intel Xeon).", "r²SCAN+rVV10 points that relax a cluster, in the DFT code (51 atoms): 319 s on 8 vCPUs (Intel Xeon).", "r²SCAN+rVV10 points that relax a cluster (first steps chosen on PET-OMat-S v1.0.0, corrected to them), in the DFT code (51 atoms): 489 s on 8 vCPUs (Intel Xeon).", "r²SCAN+rVV10 points that relax a cluster, with the search for lower states, in the DFT code (51 atoms): 877 s on 16 vCPUs (AMD EPYC).", "search for a cluster's structures at the lone adatom's depth, on the learned potential PET-MAD-S v1.6.0 (51 atoms): 107 s on 16 vCPUs (AMD EPYC).", "search for a cluster's structures at the lone adatom's depth, on the learned potential PET-OMat-S v1.0.0 (51 atoms): 87 s on 16 vCPUs (AMD EPYC).", "r²SCAN+rVV10 points of a first look at a cluster (first steps chosen on PET-MAD-S v1.6.0, corrected to them), in the DFT code, 2 runs (51 atoms): 22 to 34 s each on one H100.", "r²SCAN+rVV10 points of a first look at a cluster (first steps chosen on PET-OMat-S v1.0.0, corrected to them), in the DFT code, 2 runs (51 atoms): 26 to 31 s each on one H100.", "PBEsol points that relax a cluster, with the search for lower states, in the DFT code (51 atoms): 430 s on 16 vCPUs (Intel Xeon).", "rev-vdW-DF2 points that relax a cluster, with the search for lower states, in the DFT code (51 atoms): 488 s on 16 vCPUs (Intel Xeon).", "r²SCAN+rVV10 single points of a cluster lifted off its slab, with the search for lower states, in the DFT code (3 atoms): 509 s on 8 vCPUs (AMD EPYC)."]}